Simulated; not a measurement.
{"material": "Ia-3 Lu₂O₃(100) on P6₃mc CdSe(11-20)", "family": "junctions of semiconductors and insulators", "design": {"substrate": "CdSe", "film": "Lu2O3", "fit": 1}, "method": "One abrupt interface between two stoichiometric slabs in vacuum, at 0 K, with the film strained to the substrate. Indices are on the axes of each space group's standard setting. Each crystal was relaxed beforehand in r²SCAN+rVV10 in VASP. The learned potential PET-MAD ranked its faces and endings, and with D3 chose the arrangement, and but for magnetic metals and some other magnets set the film's thinning and inner displacements and each slab's far face, which DFT holds as they are. r²SCAN+rVV10 in our DFT code (PAW, 480 eV, dipole correction) relaxed up to 6 Å on each side of the interface, and the same atoms of each slab alone, for up to three pairs of endings. The values are those of the pair with the highest work of separation less the cost of its two cuts, which is the potential's less what the bare slabs gain in DFT. Band edges are those of the unstrained bulk crystals in HSE06, plus any spin–orbit shift from r²SCAN in VASP, lined up by the atoms' potentials in each slab's middle, and followed to the interface along any field there.", "check_against_measurements": {"summary": "The valence offsets were compared with published measurements on 103 pairs, whatever face was measured, and the conduction offsets on 40, many of them derived from measured gaps. They were 0.91 and 0.93 eV off (root mean square). Half of the valence offsets were within 0.38 eV, but 19 missed by over 1 eV, and the worst by 3.9 eV. Sorted afterwards, those with a face that is said to be made neutral by a partly filled plane, or with a warning of a field, did no better than predicting no change, and those with a gap of over 6 eV were about 1.2 eV off. The work and the dipole are unchecked. About a fifth of the library was added after this comparison: most of its magnets, ordered alloys and semimetals, every crystal of over 24 atoms, and those with Pr, Nd or a noble gas.", "properties": {"valence offset": {"bar": "missed, with a mean error in a change of 0.92 eV, against a bar of 0.35 and 1.76 for predicting no change", "least_change_taken_as_resolved": "0.95 eV"}, "conduction offset": {"bar": "missed, with a mean error in a change of 0.70 eV, against a bar of 0.35 and 1.42 for predicting no change", "least_change_taken_as_resolved": "0.95 eV"}}}, "warnings": ["The 4f electrons of Lu are held in the core, as for a trivalent atom, by pslibrary's PAW files with an added f projector that was set by agreement with VASP.", "Only those faces of Lu₂O₃ that have small cells were tried, so it may have one of lower energy.", "Nothing tests how far the two crystals would react in time, or whether this interface could be grown. Other faces, endings or oxygen contents can give very different values."], "caution": "Some of these results are doubtful; see the notes after them.", "substrate": {"formula": "CdSe", "space_group": "P6_3mc", "face": "(11-20)", "cells_in_the_ending": 1, "outer_planes_before_relaxing": "Cd₂Se₂, Cd₂Se₂ at 2.2 Å", "on_the_relaxed_bare_face": "each element's outermost atom lies at a depth of 0.0 Å for Se and 0.7 Å for Cd", "hse06_gap_eV": 1.46, "r2scan_rvv10_gap_without_spin_orbit_coupling_eV": 1.08, "spin_orbit_coupling_included": true, "bare_ionisation_energy_eV": 6.15, "bare_electron_affinity_eV": 4.69}, "film": {"formula": "Lu2O3", "space_group": "Ia-3", "face": "(100)", "cells_in_the_ending": 1, "outer_planes_before_relaxing": "O, Lu₂ at 1.2 Å, Lu₂ at 1.6 Å, O₇ at 2.4 Å (the cut goes through a plane of O₈, and leaves it partly filled, with O)", "on_the_relaxed_bare_face": "each element's outermost atom lies at a depth of 0.0 Å for O and 1.2 Å for Lu", "note": "The lattice lengths are the unstrained crystal's, and the bare levels the strained film's.", "hse06_gap_eV": 5.72, "r2scan_rvv10_gap_without_spin_orbit_coupling_eV": 4.64, "spin_orbit_coupling_included": true, "bare_ionisation_energy_eV": 5.89, "bare_electron_affinity_eV": 0.18}, "fit": "1 cell of Lu₂O₃(100) on 2 of CdSe(11-20), with [001] along [1-101], in 105.7 Å² and 248 atoms; the film is strained by +3.5% and −2.6% in the plane and −0.4% along its normal", "values": {"valence_offset_eV": -1.1, "conduction_offset_eV": 3.16, "work_of_separation_J_per_m2": 1.1, "shortest_distance_across_A": 2.08, "interface_dipole_eV": -1.36, "alignment": "straddling (type I), with the lower conduction edge in CdSe and the higher valence edge in CdSe"}, "standard_errors": {}, "definitions": {"valence_offset_eV": "The film's valence edge less the substrate's.", "conduction_offset_eV": "The film's conduction edge less the substrate's.", "work_of_separation_J_per_m2": "The energy to part the interface into two relaxed slabs, with the film still strained.", "shortest_distance_across_A": "The shortest distance between an atom of the substrate and one of the film.", "interface_dipole_eV": "How far joining raises the film's levels against the substrate's, from where a common vacuum level puts them."}, "search": ["the learned potential PET-MAD, with D3's dispersion, relaxed 30 placings of 2 pairs of endings, and has a work of separation of 1.12 J/m² for this one", "CdSe ends, before relaxing and in one cell of its face, in Cd₂Se₂, Cd₂Se₂ at 2.2 Å", "Lu₂O₃ ends, before relaxing and in one cell of its face, in O, Lu₂ at 1.2 Å, Lu₂ at 1.6 Å, O₇ at 2.4 Å (the cut goes through a plane of O₈, and leaves it partly filled, with O)"], "other_endings": ["in the same DFT with Lu₂O₃ ending in O₂, Lu₂ at 1.2 Å, Lu₂ at 1.6 Å, O₆ at 2.4 Å (the cut goes through a plane of O₈, and leaves it partly filled, with O₂), which ranks 0.16 J/m² behind: valence offset −2.25 eV, conduction offset +2.01 eV, dipole −0.47 eV and work of separation 0.88 J/m², with a bare ionisation energy of 7.93 eV for Lu₂O₃ and O–Cd nearest across (its joined cell's furthest atom, of Cd, moved 0.95 Å; less sure, for states deep in a bare slab's gap)"], "bonding": "shortest distance across 2.08 Å (O–Cd, the film's atom first); contacts within 1.17 times their covalent radii and 0.7 Å of both atoms' shortest: O–Cd 2.8 per nm² at 2.08–2.28 Å, Lu–Se 4.7 per nm² at 2.89–3.29 Å, Lu–Cd 0.9 per nm² at 3.73 Å", "structure": {"cell_A": [[7.049, 7.497, 0.0], [-7.049, 7.497, 0.0], [0.0, 0.0, 60.48]], "symbols": "Cd Cd Se Se Cd Cd Se Se Cd Cd Se Se Cd Cd Se Se Cd Cd Se Se Cd Cd Se Se Cd Cd Se Se Cd Cd Se Se Cd Cd Se Se Cd Cd Se Se Cd Cd Se Se Cd Cd Se Se Cd Cd Se Se Cd Cd Se Se Cd Cd Se Se Cd Cd Se Se Cd Cd Se Se Cd Cd Se Se Cd Cd Se Se Cd Cd Se Se Cd Cd Se Se Cd Cd Se Se O Lu Lu Lu Lu O O O O O O O O O O O Lu Lu Lu Lu Lu Lu Lu Lu O O O O O O O O O O O O Lu Lu Lu Lu Lu Lu Lu Lu O O O O O O O O O O O O Lu Lu Lu Lu Lu Lu Lu Lu O O O O O O O O O O O O Lu Lu Lu Lu Lu Lu Lu Lu O O O O O O O O O O O O Lu Lu Lu Lu Lu Lu Lu Lu O O O O O O O O O O O O Lu Lu Lu Lu Lu Lu Lu Lu O O O O O O O O O O O O Lu Lu Lu Lu Lu Lu Lu Lu O O O O O O O O O O O Lu Lu Lu Lu O", "substrate_atoms": 88, "positions_from_the_learned_potential_A": [[-0.38, 12.06, 8.42], [-3.91, 10.42, 8.42], [4.26, 5.13, 7.73], [0.74, 2.36, 7.73], [-0.02, 8.74, 9.97], [3.5, 6.25, 9.97], [-2.7, 8.77, 10.06], [0.82, 6.22, 10.06], [-0.03, 12.48, 12.24], [-3.56, 10.01, 12.24], [4.36, 5.01, 12.18], [0.84, 2.48, 12.18], [-0.0, 8.75, 14.36], [3.52, 6.25, 14.36], [-2.65, 8.75, 14.36], [0.87, 6.25, 14.36], [-0.0, 12.5, 16.53], [-3.53, 10.0, 16.53], [4.39, 5.0, 16.53], [0.87, 2.5, 16.53], [-0.0, 8.75, 18.69], [3.52, 6.25, 18.69], [-2.65, 8.75, 18.69], [0.87, 6.25, 18.69], [-0.0, 12.5, 20.86], [-3.53, 10.0, 20.86], [4.39, 5.0, 20.86], [0.87, 2.5, 20.86], [-0.0, 8.75, 23.02], [3.52, 6.25, 23.02], [-2.65, 8.75, 23.02], [0.87, 6.25, 23.02], [-0.14, 12.35, 24.98], [-3.65, 9.93, 25.13], [4.28, 4.96, 25.21], [0.77, 2.47, 25.29], [0.02, 8.81, 27.27], [3.53, 6.47, 27.25], [-2.66, 8.75, 27.34], [0.81, 6.26, 27.41], [-0.1, 12.5, 28.8], [-4.04, 10.45, 28.74], [4.3, 5.09, 29.44], [0.75, 2.36, 29.74], [-0.38, 4.56, 8.42], [3.14, 10.42, 8.42], [-2.79, 5.13, 7.73], [0.74, 9.86, 7.73], [-0.02, 1.24, 9.97], [-3.55, 6.25, 9.97], [4.35, 8.77, 10.06], [0.82, 13.71, 10.06], [-0.03, 4.98, 12.24], [3.49, 10.01, 12.24], [-2.69, 5.01, 12.18], [0.84, 9.98, 12.18], [-0.0, 1.25, 14.36], [-3.53, 6.25, 14.36], [4.39, 8.75, 14.36], [0.87, 13.74, 14.36], [-0.0, 5.0, 16.53], [3.52, 10.0, 16.53], [-2.65, 5.0, 16.53], [0.87, 10.0, 16.53], [-0.0, 1.25, 18.69], [-3.53, 6.25, 18.69], [4.39, 8.75, 18.69], [0.87, 13.74, 18.69], [-0.0, 5.0, 20.86], [3.52, 10.0, 20.86], [-2.65, 5.0, 20.86], [0.87, 10.0, 20.86], [-0.0, 1.25, 23.02], [-3.53, 6.25, 23.02], [4.39, 8.75, 23.02], [0.87, 13.74, 23.02], [0.04, 5.0, 25.16], [3.67, 9.9, 25.3], [-2.61, 4.96, 25.16], [0.96, 9.97, 25.15], [-0.21, 1.17, 27.5], [-3.57, 6.24, 27.21], [4.23, 8.93, 27.68], [0.89, 13.86, 26.86], [-0.34, 4.52, 28.98], [2.79, 10.79, 30.86], [-2.79, 5.27, 29.59], [0.56, 10.07, 29.54], [0.83, 3.54, 52.75], [2.75, 7.13, 51.53], [-0.81, 3.63, 51.55], [2.28, 10.81, 51.24], [2.25, 3.16, 51.29], [4.36, 10.26, 50.94], [-4.7, 8.66, 50.6], [2.14, 5.46, 50.63], [0.35, 10.92, 50.54], [4.44, 7.05, 50.5], [-1.16, 5.3, 50.44], [-1.2, 8.2, 50.3], [-3.03, 10.89, 50.04], [-4.56, 5.01, 50.14], [0.54, 3.18, 49.96], [2.15, 8.77, 50.44], [0.53, 5.29, 49.11], [-2.9, 8.84, 49.36], [0.6, 12.45, 49.09], [4.18, 8.87, 49.18], [0.24, 9.1, 49.26], [0.93, 1.23, 49.07], [-2.73, 5.03, 49.08], [3.92, 5.29, 49.16], [-3.08, 6.86, 48.11], [-1.32, 12.57, 48.06], [0.74, 7.24, 48.13], [-1.01, 1.49, 48.12], [0.91, 10.88, 47.77], [3.81, 10.67, 47.89], [2.28, 4.85, 47.79], [-4.65, 9.24, 47.74], [3.92, 7.22, 47.74], [-1.36, 9.18, 47.63], [-1.02, 4.97, 47.58], [-6.24, 6.85, 47.9], [5.89, 7.02, 46.89], [-1.18, 7.12, 46.94], [-4.49, 7.31, 46.57], [-1.39, 3.05, 46.58], [2.16, 6.79, 46.57], [-0.97, 11.01, 46.56], [2.36, 3.31, 46.26], [2.36, 10.78, 46.21], [-2.72, 10.63, 45.39], [2.51, 8.68, 45.5], [-4.86, 5.42, 45.5], [0.37, 3.46, 45.39], [0.27, 6.93, 45.33], [-2.62, 7.16, 45.33], [-1.14, 12.99, 45.31], [5.83, 8.6, 45.32], [-2.84, 3.45, 44.95], [2.51, 5.25, 45.03], [0.49, 10.64, 44.95], [-4.86, 8.84, 45.03], [0.59, 12.67, 44.0], [4.11, 8.92, 44.0], [0.59, 5.17, 44.0], [-2.94, 8.92, 44.0], [0.38, 1.7, 43.96], [0.79, 8.65, 44.04], [4.32, 4.9, 43.96], [-3.14, 5.45, 44.04], [4.01, 6.89, 43.05], [-1.33, 5.1, 42.96], [-6.36, 7.2, 43.05], [-1.02, 9.0, 42.96], [0.9, 3.42, 42.67], [-3.25, 10.68, 42.67], [2.31, 12.34, 42.68], [2.39, 9.24, 42.68], [-3.16, 7.21, 42.6], [-1.33, 1.67, 42.5], [-1.02, 12.42, 42.5], [0.81, 6.88, 42.6], [-1.18, 7.05, 41.75], [5.87, 7.05, 41.82], [2.56, 7.31, 41.45], [-1.39, 10.53, 41.45], [-4.91, 6.78, 41.45], [-0.96, 3.56, 41.45], [2.35, 10.79, 41.14], [2.35, 3.3, 41.07], [-2.72, 3.14, 40.29], [-4.54, 8.68, 40.4], [2.19, 5.42, 40.4], [0.37, 10.96, 40.29], [0.27, 14.43, 40.23], [4.43, 7.16, 40.23], [-1.14, 5.5, 40.22], [-1.21, 8.6, 40.22], [-2.84, 10.95, 39.85], [-4.54, 5.25, 39.93], [0.49, 3.14, 39.85], [2.19, 8.84, 39.93], [0.59, 5.17, 38.9], [-2.94, 8.92, 38.9], [0.59, 12.67, 38.9], [4.11, 8.92, 38.9], [0.38, 9.2, 38.86], [0.79, 1.15, 38.94], [-2.73, 4.9, 38.86], [3.91, 5.45, 38.94], [-3.03, 6.89, 37.95], [-1.33, 12.59, 37.87], [0.68, 7.2, 37.95], [-1.02, 1.5, 37.87], [0.9, 10.91, 37.57], [3.79, 10.68, 37.57], [2.31, 4.85, 37.58], [-4.66, 9.24, 37.58], [3.89, 7.21, 37.51], [-1.33, 9.17, 37.4], [-1.02, 4.93, 37.4], [-6.24, 6.88, 37.5], [5.87, 7.04, 36.64], [-1.18, 7.07, 36.7], [-4.5, 7.31, 36.33], [-1.39, 3.05, 36.3], [2.14, 6.83, 36.33], [-0.98, 11.05, 36.35], [2.29, 3.32, 36.01], [2.35, 10.74, 35.95], [-2.77, 10.64, 35.24], [2.52, 8.67, 35.24], [-4.88, 5.39, 35.3], [0.34, 3.49, 34.95], [0.26, 7.01, 35.09], [-2.64, 7.16, 35.1], [-1.12, 12.98, 35.13], [5.86, 8.6, 35.13], [-2.82, 3.5, 34.76], [2.46, 5.27, 34.85], [0.44, 10.59, 34.73], [-4.9, 8.84, 34.79], [0.58, 12.58, 33.81], [4.11, 8.91, 33.64], [0.56, 5.41, 33.77], [-2.98, 8.98, 33.78], [0.27, 1.63, 33.74], [0.88, 8.7, 33.58], [4.27, 4.97, 33.77], [-3.16, 5.42, 33.82], [4.19, 6.89, 32.96], [-1.33, 5.3, 32.79], [-6.42, 7.15, 32.87], [-1.06, 9.0, 32.53], [-3.33, 10.72, 32.49], [2.29, 12.45, 32.39], [2.46, 9.54, 32.51], [-3.24, 7.38, 32.31], [-1.27, 1.58, 32.26], [-0.98, 12.35, 32.33], [0.74, 6.91, 32.31], [-1.22, 6.99, 31.6], [5.85, 7.04, 31.61], [-1.61, 10.7, 31.34], [-5.01, 6.7, 31.33], [0.33, 14.13, 30.15]], "relaxed_positions_A": [[-0.38, 12.06, 8.42], [-3.91, 10.42, 8.42], [4.26, 5.13, 7.73], [0.74, 2.36, 7.73], [-0.02, 8.74, 9.97], [3.5, 6.25, 9.97], [-2.7, 8.77, 10.06], [0.82, 6.22, 10.06], [-0.03, 12.48, 12.24], [-3.56, 10.01, 12.24], [4.36, 5.01, 12.18], [0.84, 2.48, 12.18], [-0.0, 8.75, 14.36], [3.52, 6.25, 14.36], [-2.65, 8.75, 14.36], [0.87, 6.25, 14.36], [-0.0, 12.5, 16.53], [-3.53, 10.0, 16.53], [4.39, 5.0, 16.53], [0.87, 2.5, 16.53], [-0.0, 8.75, 18.69], [3.52, 6.25, 18.69], [-2.65, 8.75, 18.69], [0.87, 6.25, 18.69], [-0.0, 12.5, 20.86], [-3.53, 10.0, 20.86], [4.39, 5.0, 20.86], [0.87, 2.5, 20.86], [-0.0, 8.75, 23.02], [3.52, 6.25, 23.02], [-2.65, 8.75, 23.02], [0.87, 6.25, 23.02], [-0.14, 12.34, 25.0], [-3.65, 9.94, 25.15], [4.29, 4.97, 25.21], [0.77, 2.46, 25.29], [0.02, 8.81, 27.31], [3.53, 6.46, 27.29], [-2.66, 8.73, 27.34], [0.82, 6.25, 27.4], [-0.11, 12.51, 28.84], [-4.01, 10.5, 28.72], [4.3, 5.12, 29.48], [0.8, 2.36, 29.73], [-0.38, 4.56, 8.42], [3.14, 10.42, 8.42], [-2.79, 5.13, 7.73], [0.74, 9.86, 7.73], [-0.02, 1.24, 9.97], [-3.55, 6.25, 9.97], [4.35, 8.77, 10.06], [0.82, 13.71, 10.06], [-0.03, 4.98, 12.24], [3.49, 10.01, 12.24], [-2.69, 5.01, 12.18], [0.84, 9.98, 12.18], [-0.0, 1.25, 14.36], [-3.53, 6.25, 14.36], [4.39, 8.75, 14.36], [0.87, 13.74, 14.36], [-0.0, 5.0, 16.53], [3.52, 10.0, 16.53], [-2.65, 5.0, 16.53], [0.87, 10.0, 16.53], [-0.0, 1.25, 18.69], [-3.53, 6.25, 18.69], [4.39, 8.75, 18.69], [0.87, 13.74, 18.69], [-0.0, 5.0, 20.86], [3.52, 10.0, 20.86], [-2.65, 5.0, 20.86], [0.87, 10.0, 20.86], [-0.0, 1.25, 23.02], [-3.53, 6.25, 23.02], [4.39, 8.75, 23.02], [0.87, 13.74, 23.02], [0.04, 4.99, 25.17], [3.66, 9.91, 25.3], [-2.61, 4.96, 25.15], [0.95, 9.95, 25.15], [-0.19, 1.13, 27.54], [-3.54, 6.19, 27.27], [4.25, 8.93, 27.66], [0.92, 13.84, 26.87], [-0.34, 4.52, 29.0], [2.77, 10.81, 30.92], [-2.77, 5.25, 29.64], [0.55, 10.07, 29.55], [0.82, 3.55, 52.7], [2.74, 7.14, 51.47], [-0.82, 3.64, 51.49], [2.27, 10.82, 51.18], [2.24, 3.17, 51.23], [4.35, 10.27, 50.88], [-4.71, 8.67, 50.54], [2.13, 5.47, 50.57], [0.34, 10.93, 50.48], [4.43, 7.06, 50.44], [-1.17, 5.31, 50.39], [-1.22, 8.21, 50.24], [-3.04, 10.9, 49.98], [-4.58, 5.02, 50.08], [0.53, 3.19, 49.9], [2.14, 8.78, 50.38], [0.52, 5.3, 49.06], [-2.91, 8.85, 49.3], [0.59, 12.45, 49.03], [4.17, 8.88, 49.12], [0.23, 9.11, 49.21], [0.92, 1.23, 49.01], [-2.74, 5.04, 49.03], [3.91, 5.29, 49.11], [-3.09, 6.87, 48.06], [-1.33, 12.57, 48.0], [0.73, 7.25, 48.07], [-1.02, 1.5, 48.06], [0.9, 10.89, 47.71], [3.8, 10.68, 47.83], [2.27, 4.86, 47.73], [-4.66, 9.25, 47.68], [3.91, 7.23, 47.68], [-1.37, 9.19, 47.57], [-1.03, 4.98, 47.52], [-6.25, 6.86, 47.84], [5.88, 7.03, 46.83], [-1.19, 7.13, 46.88], [-4.5, 7.32, 46.51], [-1.4, 3.06, 46.52], [2.15, 6.8, 46.51], [-0.98, 11.02, 46.5], [2.35, 3.32, 46.2], [2.35, 10.78, 46.15], [-2.73, 10.64, 45.34], [2.5, 8.68, 45.44], [-4.87, 5.43, 45.44], [0.36, 3.47, 45.33], [0.26, 6.94, 45.27], [-2.63, 7.17, 45.27], [-1.15, 13.0, 45.26], [5.82, 8.61, 45.26], [-2.85, 3.46, 44.89], [2.49, 5.26, 44.97], [0.48, 10.65, 44.89], [-4.87, 8.85, 44.97], [0.58, 12.68, 43.94], [4.1, 8.93, 43.94], [0.58, 5.18, 43.94], [-2.95, 8.93, 43.94], [0.37, 1.71, 43.9], [0.78, 8.66, 43.98], [4.3, 4.91, 43.9], [-3.15, 5.46, 43.98], [4.0, 6.9, 42.99], [-1.34, 5.11, 42.91], [-6.38, 7.21, 42.99], [-1.03, 9.01, 42.91], [0.89, 3.43, 42.61], [-3.26, 10.68, 42.61], [2.3, 12.35, 42.62], [2.38, 9.25, 42.62], [-3.17, 7.22, 42.55], [-1.34, 1.68, 42.44], [-1.03, 12.43, 42.44], [0.8, 6.89, 42.54], [-1.19, 7.06, 41.69], [5.86, 7.06, 41.76], [2.55, 7.32, 41.39], [-1.4, 10.54, 41.39], [-4.92, 6.79, 41.39], [-0.97, 3.57, 41.39], [2.34, 10.8, 41.09], [2.34, 3.31, 41.02], [-2.73, 3.15, 40.24], [-4.55, 8.68, 40.34], [2.18, 5.43, 40.34], [0.36, 10.97, 40.24], [0.26, 14.44, 40.17], [4.42, 7.17, 40.17], [-1.15, 5.51, 40.16], [-1.23, 8.61, 40.16], [-2.85, 10.96, 39.79], [-4.55, 5.26, 39.87], [0.48, 3.15, 39.79], [2.18, 8.85, 39.88], [0.58, 5.18, 38.84], [-2.95, 8.93, 38.84], [0.58, 12.68, 38.84], [4.1, 8.93, 38.84], [0.37, 9.21, 38.8], [0.78, 1.16, 38.88], [-2.74, 4.91, 38.8], [3.89, 5.46, 38.88], [-3.05, 6.9, 37.89], [-1.34, 12.6, 37.81], [0.67, 7.21, 37.89], [-1.03, 1.51, 37.81], [0.89, 10.92, 37.51], [3.78, 10.68, 37.51], [2.3, 4.86, 37.52], [-4.67, 9.25, 37.52], [3.88, 7.22, 37.45], [-1.34, 9.18, 37.34], [-1.03, 4.94, 37.34], [-6.25, 6.89, 37.45], [5.86, 7.05, 36.61], [-1.19, 7.08, 36.66], [-4.5, 7.33, 36.3], [-1.4, 3.06, 36.27], [2.13, 6.83, 36.3], [-0.98, 11.06, 36.31], [2.29, 3.32, 35.97], [2.34, 10.75, 35.91], [-2.77, 10.65, 35.21], [2.5, 8.67, 35.2], [-4.87, 5.4, 35.27], [0.33, 3.48, 34.93], [0.26, 7.01, 35.07], [-2.65, 7.18, 35.07], [-1.11, 12.98, 35.11], [5.83, 8.62, 35.11], [-2.84, 3.49, 34.73], [2.45, 5.27, 34.81], [0.45, 10.61, 34.7], [-4.9, 8.86, 34.77], [0.58, 12.6, 33.82], [4.11, 8.91, 33.64], [0.55, 5.41, 33.77], [-2.98, 8.98, 33.78], [0.25, 1.61, 33.76], [0.88, 8.7, 33.6], [4.27, 4.97, 33.77], [-3.17, 5.43, 33.82], [4.23, 6.89, 32.98], [-1.35, 5.34, 32.81], [-6.43, 7.14, 32.87], [-1.07, 9.01, 32.56], [-3.3, 10.72, 32.5], [2.28, 12.47, 32.4], [2.46, 9.5, 32.51], [-3.26, 7.4, 32.3], [-1.26, 1.57, 32.29], [-0.98, 12.35, 32.34], [0.73, 6.93, 32.33], [-1.22, 7.01, 31.64], [5.86, 7.06, 31.64], [-1.6, 10.7, 31.38], [-5.02, 6.72, 31.36], [0.33, 14.15, 30.16]], "largest_force_eV_per_A": 0.056}, "notes_on_the_results": {"known_limit": "Where our DFT code holds a lanthanide's 4f shell in the core, it uses pslibrary's PAW files with an added f projector. That projector was set by agreement with VASP, so a repeat in VASP isn't wholly independent. ", "warnings": ["Alone, the slab of Lu₂O₃ has states deep in its gap, as a face that isn't fully reconstructed does. Its bare levels, the dipole and the work may therefore be far from a real surface's, and so may the line-up where the crystals hardly bond.", "The joined cell has rearranged, moving an atom of Cd in CdSe by 1.8 Å, and another search could end elsewhere."]}, "run_times": ["structure search with the learned potential PET-MAD and D3 (248 atoms): 733 s on 16 vCPUs (Intel Xeon).", "r²SCAN+rVV10 potentials and edges of a bulk crystal in our DFT code (4 atoms): 6 s on 16 vCPUs (AMD EPYC).", "HSE06 band edges of a bulk crystal in our DFT code (4 atoms): 26 s on 16 vCPUs (Intel Xeon).", "r²SCAN+rVV10 potentials and edges of a bulk crystal in our DFT code (40 atoms): 13 s on 16 vCPUs (AMD EPYC).", "HSE06 band edges of a bulk crystal in our DFT code (40 atoms): 102 s on 60 vCPUs (AMD EPYC).", "r²SCAN+rVV10 relaxation of a slab in our DFT code, 3 runs (248 atoms): 6,213 to 8,151 s each on 60 vCPUs (Intel Xeon).", "r²SCAN+rVV10 single point of a slab in our DFT code, 2 runs (248 atoms): 1,686 to 2,183 s each on 60 vCPUs (Intel Xeon).", "r²SCAN+rVV10 relaxation of a slab in our DFT code (88 atoms): 116 s on 16 vCPUs (Intel Xeon).", "r²SCAN+rVV10 single point of a slab in our DFT code (88 atoms): 49 s on 16 vCPUs (AMD EPYC).", "r²SCAN+rVV10 relaxation of a slab in our DFT code, 2 runs (160 atoms): 1,444 to 1,586 s each on 16 vCPUs (Intel Xeon).", "r²SCAN+rVV10 single point of a slab in our DFT code, 2 runs (160 atoms): 356 to 379 s each on 16 vCPUs (Intel Xeon)."]}